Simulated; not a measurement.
{"film": "amorphous In–Zn oxide (In:Zn = 1:3)", "defect": "an oxygen vacancy", "series": "Oxygen vacancies in amorphous In–Zn oxide (In:Zn = 1:3), from site to site", "method": "Plane-wave PAW DFT in our DFT code, at the one k-point (¼, ¼, ¼) and at the film's own fixed lattice. r²SCAN found the structures, with the middle of a smooth cutoff at 330 eV in the searches and then at 540 eV. HSE06, DD-PBE0 and HISS are single points at those structures, at 510 eV. DD-PBE0 has 1/ε∞ = 0.252 of exact exchange, by the film's calculated ε∞, and HISS is a double range-separated hybrid. An even number of electrons was relaxed without spin, and then tested for a lower magnetic state in r²SCAN, but in the hybrids only at saddles with a narrow gap. \"HSE06, relaxed\" is no single point, but has each structure converged again in HSE06. At each charge DFT relaxed starting structures about the site, and for a full shell that stayed there a learned potential proposed more. The lowest form at the site was taken, which needn't be the lowest in the cell. Where hops were searched, it then settled, step by step, into any lower minimum that it reaches with its electrons kept, either over less than 0.2 eV or, if that minimum is no hop away, by a way no higher than its lowest hop. Values are for the settled form unless they say otherwise. A vacancy lies at that O site of the perfect film which is left over when all O are matched to those by the least movement, so it can move while trapped electrons stay on some of the same metals. An ionised one often settles at another site, and its main level then includes that move. Annealing, which wasn't done, would let an ionised one find lower sites and the glass close up further about it, and so raise its levels. A hop moves an O or H by over 1.5 Å to another site, or changes what an H is bonded to. It keeps any trapped electrons at every minimum and saddle on its way, and in r²SCAN has a barrier back of at least 0.15 eV. Its barrier is r²SCAN's highest saddle over the start, with no zero-point energy or correction for images. Where it has several, those within 0.1 eV of that one were tested too, and some lower ones, as where its prefactor is large. Its rate adds the waiting time over any of them that lengthens the wait by a quarter or more in some method. An untested one may still be the slowest. A rate is along that one way, and counts no time in any minimum but the start. A hop's end may fall further. A single hop may be undone, so these aren't the activation energies of diffusion. Climbing-image nudged elastic bands (NEBs) ran towards the likeliest neighbouring minima. A saddle was sought at each hump, and any that converged was relaxed down both sides, until saddles, or NEBs with no hump, joined the two ends, or a few rounds had run. The lowest hops found are given, with each sort of end in turn. Rates are from harmonic transition-state theory with quantum modes and no thermal expansion, times Skodje and Truhlar's tunnelling factor for a parabolic barrier. A prefactor is one saddle's rate divided by exp(−barrier/kT), so it includes the zero-point energy, which the barrier leaves out. Every method's rate has r²SCAN's prefactor, in which any other mode within 15 cm⁻¹ of zero counts as 15. The modes are the whole cell's, at the lower cutoff. Structures and charges are r²SCAN's. In, Ga and Zn count as bonded to O within 2.65, 2.35 and 2.5 Å, and to H within 2.45, 2.2 and 2.25. A bond to O is broken or made if it passes that by 0.15 Å on both sides. Coordinates are in Å from the O, the vacant site, the H or the middle of two H.", "film's_making": "The film is modelled by 7 cubic, periodic and stoichiometric cells of 153 atoms, with no surface and no hydrogen of their own. A learned potential cooled each from a melt, at 30 K/ps from 1,900 to 700 K, at no pressure. Most compositions were cooled more slowly, but those like this one then tend to crystallise. 3 more of this film's cells were dropped for beginning to crystallise. r²SCAN relaxed the cells to zero pressure, though a cube keeps a shear stress of about 1 GPa, and aged them: it put a vacancy (neutral, and +2) or a proton at each O, or a hydride beside each metal atom, relaxed, undid that and relaxed again, and kept any form that was over 0.04 eV lower with no O–O or metal–metal bond. A wider search can still find lower ones. A sputtered or ALD film isn't made so, and its structure may differ.", "known_errors": "At 34 sites r²SCAN's search was repeated with twice the effort and another seed. Of their 50 lowest barriers, 37 stayed within 0.05 eV. The rest moved by a median of 24%, and three several-fold, mostly as the defect began in another form. At the full cutoff and with opposite finite differences, 12 hops' r²SCAN prefactors moved by 0.08 of a decade (root mean square; 20%), but the harmonic approximation itself wasn't tested. Converged again in cells eight times as large, in r²SCAN at the lower cutoff, 61 barriers moved by 0.10 eV (root mean square; 12% of their mean), and most where the defect rearranges the film widely. Nine more had saddles whose filled level lay over r²SCAN's conduction edge or within 0.3 eV of it, and at least four of those ionised. Even with their electrons kept at the defect, the nine fell by 25% on average (17% in HSE06 at those structures), and two by over 75%. At the same structures, 31 r²SCAN barriers differed in VASP by 0.05 eV (root mean square; 6%). Against the RPA at the same structures, 36 barriers of defects with H were on average 12% lower in r²SCAN, and 7 to 8% in HSE06 and DD-PBE0, while HISS's scattered by 12%. For 24 of bare vacancies, the root mean square difference was 5% in HSE06 and DD-PBE0, 10% in r²SCAN and 14% in HISS. ", "lab_check": "We found no measured barrier or rate that is known to be this defect's, so these values are unchecked. Models of films' anneals and transistors' drift that were built on like calculations have missed their tests against measurements.", "cell": {"atoms": "In18 Zn54 O81", "side_Å": 12.4, "film's_density_g/cm³": 6.03}, "site": "cell 5, site 93 (In2Zn), an O that was chosen at random, apart from its cell's others", "charges": [{"charge": "+2", "start": {"vacant_O_site_in_the_perfect_film,_which_isn't_the_chosen_one": {"its_metals_(and_how_many_O_each_has)": "Zn at 2.01 Å (4 O), Zn at 2.01 Å (4 O), Zn at 2.05 Å (4 O), In at 2.13 Å (5 O)", "Bader_charge_e": -1.3, "electron's_potential_energy_over_the_mean_at_O_eV": 0.06}}, "search": "26 relaxations at neighbouring places, 64 NEBs and 55 saddles", "hops": [{"hop": "the vacancy moves", "saddles_on_the_way": 5, "at_the_highest": "a rearrangement on the way", "film's_change": {"furthest_move": "O by 2.44 Å", "move_over_0.5_Å": "10 O and 6 Zn", "bonds_broken": "3 In–O and 9 Zn–O", "bonds_made": "2 In–O and 8 Zn–O"}, "saddle": {"its_unstable_mode_moves_most": "O", "moving_O's_metals": "Zn at 1.89 Å (4 O), Zn at 1.95 Å (4 O), In at 2.09 Å (4 O)", "atoms_within_3.5_Å_of_the_moving_O_xyz": "O 0.00 0.00 0.00; Zn 0.17 1.42 -1.23; Zn 0.11 1.17 1.56; In 0.35 -2.04 -0.25; Zn 2.76 0.30 0.26; O 2.00 0.71 1.92; O 0.43 -2.20 1.79; O -0.03 2.91 0.39; Zn -2.58 -0.47 1.43; O -1.04 1.05 -2.73; O -0.93 -2.25 -1.93; Zn -0.85 -0.78 -3.30", "imaginary_wavenumber_cm⁻¹": 88}, "end": {"metals_about_the_emptied_site": "InZn3"}, "end_over_the_start_eV": {"r²SCAN": 0.16, "HSE06": -0.04, "DD-PBE0": -0.04, "HISS": -0.29, "HSE06, relaxed": -0.04}, "barrier_eV": {"r²SCAN": 0.37, "HSE06": 0.29, "DD-PBE0": 0.29, "HISS": 0.16, "HSE06, relaxed": 0.32}, "barrier's_range_across_methods": {"eV": 0.21, "percent_of_their_mean": 75}, "zero-point_change_eV": 0.05, "other_saddles_that_slow_it": [{"over_r²SCAN's_highest_eV": {"r²SCAN": -0.17, "HSE06": -0.12, "DD-PBE0": -0.12, "HISS": -0.01}, "imaginary_wavenumber_cm⁻¹": 92, "zero-point_change_eV": 0.01, "prefactor_THz": {"100 °C": 0.46, "250 °C": 0.5, "400 °C": 0.51}}], "rates": {"100 °C": {"prefactor_THz": 0.14, "log10_of_the_rate_per_second": {"r²SCAN": 6.1, "HSE06": 7.2, "DD-PBE0": 7.3, "HISS": 9.0, "HSE06, relaxed": 6.9}, "range_in_decades": 2.8}, "250 °C": {"prefactor_THz": 0.18, "log10_of_the_rate_per_second": {"r²SCAN": 7.7, "HSE06": 8.4, "DD-PBE0": 8.5, "HISS": 9.6, "HSE06, relaxed": 8.2}, "range_in_decades": 2.0}, "400 °C": {"prefactor_THz": 0.21, "log10_of_the_rate_per_second": {"r²SCAN": 8.5, "HSE06": 9.1, "DD-PBE0": 9.1, "HISS": 10.0, "HSE06, relaxed": 8.9}, "range_in_decades": 1.5}}, "notes": ["Its rates count the other saddle given too, while the barrier and the prefactor beside them are those of r²SCAN's highest alone. A height over it is from single points at both saddles, as the search left them, with spin tested only at a narrow gap. Relaxed HSE06 takes HSE06's."]}, {"hop": "the vacancy moves", "saddles_on_the_way": 1, "at_the_highest": "a rearrangement on the way", "film's_change": {"furthest_move": "O by 3.13 Å", "move_over_0.5_Å": "3 O", "bonds_broken": "2 In–O and 2 Zn–O", "bonds_made": "1 In–O and 3 Zn–O"}, "saddle": {"its_unstable_mode_moves_most": "O", "moving_O's_metals": "Zn at 1.92 Å (4 O), Zn at 1.96 Å (4 O), Zn at 2.16 Å (5 O), In at 2.20 Å (6 O), Zn at 2.45 Å (5 O)", "atoms_within_3.5_Å_of_the_moving_O_xyz": "O 0.00 0.00 0.00; Zn 1.62 -0.42 -0.93; Zn -1.15 -1.29 0.92; Zn 0.38 0.82 1.96; In -0.37 1.83 -1.16; Zn -1.30 -1.02 -1.81; O -0.25 2.43 0.95; O 0.14 -1.63 2.32; O 1.63 1.23 -2.01; O 0.69 -1.24 -2.51; O -2.32 1.01 -1.39; Zn 1.69 -2.11 1.33; O -1.39 -2.60 -0.62; O 3.00 -1.09 0.17; O -3.04 -1.00 0.73; O 2.36 1.49 1.77", "imaginary_wavenumber_cm⁻¹": 56}, "end": {"metals_about_the_emptied_site": "In2Zn2"}, "end_over_the_start_eV": {"r²SCAN": -0.74, "HSE06": -0.9, "DD-PBE0": -0.9, "HISS": -1.02, "HSE06, relaxed": -0.87}, "barrier_eV": {"r²SCAN": 0.62, "HSE06": 0.74, "DD-PBE0": 0.75, "HISS": 0.95, "HSE06, relaxed": 0.78}, "barrier's_range_across_methods": {"eV": 0.33, "percent_of_their_mean": 42}, "zero-point_change_eV": -0.04, "rates": {"100 °C": {"prefactor_THz": 1.4, "log10_of_the_rate_per_second": {"r²SCAN": 3.7, "HSE06": 2.1, "DD-PBE0": 2.0, "HISS": -0.7, "HSE06, relaxed": 1.7}, "range_in_decades": 4.4}, "250 °C": {"prefactor_THz": 1.1, "log10_of_the_rate_per_second": {"r²SCAN": 6.0, "HSE06": 4.9, "DD-PBE0": 4.8, "HISS": 2.9, "HSE06, relaxed": 4.6}, "range_in_decades": 3.1}, "400 °C": {"prefactor_THz": 1.0, "log10_of_the_rate_per_second": {"r²SCAN": 7.3, "HSE06": 6.4, "DD-PBE0": 6.4, "HISS": 4.9, "HSE06, relaxed": 6.2}, "range_in_decades": 2.4}}}], "notes": ["1 of the lowest hops didn't hold at the full cutoff."]}, {"charge": "0", "start": {"vacant_O_site_in_the_perfect_film": {"its_metals_(and_how_many_O_each_has)": "Zn at 1.93 Å (5 O), In at 2.06 Å (5 O), In at 2.10 Å (5 O)", "Bader_charge_e": -1.27, "electron's_potential_energy_over_the_mean_at_O_eV": 0.15}, "trapped_electrons": {"of_the_highest_filled_level": "Zn with 3 O has 14% (and gains 0.43 e), In with 4 O has 13% (and gains 0.50 e), In with 4 O has 8% (and gains 0.29 e)", "closest_of_those_metals": "Zn–In at 2.70 Å, against 3.43 in the perfect film"}}, "search": "16 relaxations at neighbouring places, 23 NEBs and 23 saddles", "ionising": "It can give electrons to the conduction band. In r²SCAN the lowest such way found has its top 0.85 eV over the start. That is only an upper bound, and has no rate, since the band lies well over its true edge at this k-point. That way is lower than any hop that was found at this charge, so in r²SCAN it would probably ionise first.", "hops": [{"hop": "the vacancy moves", "saddles_on_the_way": 2, "film's_change": {"furthest_move": "O by 2.48 Å", "move_over_0.5_Å": "7 O, 2 In and 2 Zn", "bonds_broken": "1 In–O and 7 Zn–O", "bonds_made": "1 In–O and 6 Zn–O"}, "saddle": {"its_unstable_mode_moves_most": "O", "moving_O's_metals": "Zn at 2.01 Å (4 O), In at 2.13 Å (4 O), Zn at 2.14 Å (4 O), Zn at 2.25 Å (4 O), In at 2.60 Å (5 O)", "atoms_within_3.5_Å_of_the_moving_O_xyz": "O 0.00 0.00 0.00; Zn 0.04 1.78 -0.92; In 0.38 0.68 1.99; Zn 0.16 -1.98 -0.79; Zn 2.24 -0.20 0.06; In -2.25 -0.18 -1.30; O 2.03 -1.76 -1.14; O -1.13 1.25 -2.45; O -0.49 2.86 0.77; O -1.10 -1.70 -2.30; O 0.88 -1.24 2.88; O 2.89 0.82 -1.48", "imaginary_wavenumber_cm⁻¹": 162}, "end": {"trapped_electrons": {"of_the_highest_filled_level": "In with 3 O has 14% (and gains 0.66 e), Zn with 3 O has 12% (and gains 0.36 e), Zn with 3 O has 7% (and gains 0.20 e)", "closest_of_those_metals": "In–Zn at 2.62 Å, against 3.40 in the perfect film"}, "metals_about_the_emptied_site": "InZn3"}, "end_over_the_start_eV": {"r²SCAN": -0.31, "HSE06": -0.29, "DD-PBE0": -0.3, "HISS": -0.4, "HSE06, relaxed": -0.32}, "barrier_eV": {"r²SCAN": 0.99, "HSE06": 1.32, "DD-PBE0": 1.38, "HISS": 1.67, "HSE06, relaxed": 1.3}, "barrier's_range_across_methods": {"eV": 0.68, "percent_of_their_mean": 51}, "zero-point_change_eV": -0.07, "rates": {"100 °C": {"prefactor_THz": 2500.0, "log10_of_the_rate_per_second": {"DD-PBE0": -3.3}}, "250 °C": {"prefactor_THz": 2100.0, "log10_of_the_rate_per_second": {"DD-PBE0": 2.0}}, "400 °C": {"prefactor_THz": 1900.0, "log10_of_the_rate_per_second": {"DD-PBE0": 4.9}}}, "notes": ["At the saddle, in r²SCAN, HSE06, HISS and relaxed HSE06, the highest filled level lies over the conduction edge or within 0.3 eV of it, so in a larger cell the band may take its electrons.", "At the saddle, in DD-PBE0 and HISS, two electrons are unpaired, though the structure was found without spin.", "At the saddle, the program warns of gap_may_close in HSE06, DD-PBE0 and relaxed HSE06.", "Its prefactor is unusually large, as the modes are much softer at the saddle. The harmonic rate may be too high, or another of its saddles may limit it."]}]}], "note_on_the_runs": "A run of rough relaxations has up to four, with the time of all and the steps of the longest.", "run_times": ["rough r²SCAN relaxations of a search, in our DFT code, 11 runs (152 atoms): 212 to 328 s each on 8 vCPUs (AMD EPYC, Intel Xeon).", "rough r²SCAN bands, with their saddles and descents, in our DFT code, 87 runs (152 atoms): 85 to 1,560 s each on 8 vCPUs (AMD EPYC, Intel Xeon).", "rough r²SCAN relaxations of a search, in our DFT code, 3 runs (152 atoms): 251 to 623 s each on 4 vCPUs (AMD EPYC, Intel Xeon).", "r²SCAN saddle search and single point, in our DFT code, 5 runs (152 atoms): 293 to 633 s each on 8 vCPUs (AMD EPYC, Intel Xeon).", "single points in HSE06, DD-PBE0, HISS, with the search for lower states, in our DFT code, 4 runs (152 atoms): 35 to 49 s each on one H100.", "HSE06 saddle search and single point, in our DFT code, 3 runs (152 atoms): 26 to 32 s each on one H100.", "r²SCAN relaxation and single point, in our DFT code, 4 runs (152 atoms): 173 to 268 s each on 8 vCPUs (AMD EPYC).", "HSE06 relaxation and single point, in our DFT code (152 atoms): 36 s on one H100.", "the whole cell's rough r²SCAN force constants, by finite differences, in our DFT code, 8 runs (152 atoms): 134 to 184 s each on one H100.", "single points in HSE06, DD-PBE0, HISS, with the search for lower states, in our DFT code, 4 runs (152 atoms): 32 to 218 s each on one H200.", "HSE06 relaxation and single point, in our DFT code, 3 runs (152 atoms): 17 to 22 s each on one H200.", "HSE06 saddle search and single point, in our DFT code (152 atoms): 25 s on one H200.", "the whole cell's rough r²SCAN force constants, by finite differences, in our DFT code, 2 runs (152 atoms): 128 to 130 s each on one H200.", "single points in r²SCAN, HSE06, DD-PBE0, HISS, with the search for lower states, in our DFT code, 5 runs (152 atoms): 37 to 40 s each on one H100."]}